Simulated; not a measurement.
{"material": "I4/mmm ZrAl₃(001) on P-3m1 CaZn₂As₂(10-11)", "family": "metals on semiconductors and insulators", "design": {"substrate": "CaZn2As2", "film": "ZrAl3", "fit": 1}, "method": "One abrupt interface between two stoichiometric slabs in vacuum, at 0 K, with the film strained to the substrate. Indices are on the axes of each space group's standard setting. Each crystal was relaxed beforehand in r²SCAN+rVV10 in VASP. The learned potential PET-MAD ranked its faces and endings, and with D3 chose the arrangement, and but for magnetic metals and some other magnets set the film's thinning and inner displacements and each slab's far face, which DFT holds as they are. r²SCAN+rVV10 in our DFT code (PAW, 480 eV, dipole correction) relaxed up to 6 Å on each side of the interface, and the same atoms of each slab alone, for up to three pairs of endings. The values are those of the pair with the highest work of separation less the cost of its two cuts, which is the potential's less what the bare slabs gain in DFT. Band edges are those of the unstrained bulk crystals in HSE06, plus any spin–orbit shift from r²SCAN in VASP, lined up by the atoms' potentials in each slab's middle, and followed to the interface along any field there.", "check_against_measurements": {"summary": "The barriers were compared with published measurements on 249 pairs, whatever face was measured and with a pair's two barriers related by its measured gap, and were 0.45 eV off for electrons and 0.53 for holes (root mean square), with the largest misses on wide gaps. Their differences between two substrates under one metal beat predicting none, though for electrons only narrowly without the gaps of over 5 eV, but those between two metals on one substrate didn't: they were 0.44 eV off against 0.38, though 70% of those measured at 0.2 eV or more had the right sign. The works were compared with those of 62 pairs, mostly from liquid drops on ceramics or glass and then raised by 28% (the median by which the solid metals' calculated surface energies exceed their liquids' measured surface tensions), and were 0.76 J/m² too high on average, most of all on nitrides, SiC and diamond, and their differences were worse than predicting none (1.04 against 0.54 J/m²). The dipole is unchecked. Where two metals' barriers were calculated to differ by 0.65 eV or more, the measured difference was typically a third of that, so a ranking of metals is the calculation's, and may not hold in real contacts. The 25 electron barriers that were calculated at 0.6 eV or less, with 1.5 eV or more for holes, were 0.5 eV too low on average. About a fifth of the library was added after this comparison: most of its magnets, ordered alloys and semimetals, every crystal of over 24 atoms, and those with Pr, Nd or a noble gas. Eleven electron barriers with those metals, seven of them Cr's, were then 0.77 eV off, or 0.43 without Cr on BN, which was 2.2 eV too low. Three more were stopped unfinished.", "properties": {"electron barrier": {"bar": "missed, with an error in a change of substrate of 0.63 eV, against a bar of 0.40 and 1.31 for predicting no change", "least_change_taken_as_resolved": "0.65 eV"}, "hole barrier": {"bar": "missed, with an error in a change of substrate of 0.80 eV, against a bar of 0.40 and 1.71 for predicting no change", "least_change_taken_as_resolved": "0.8 eV"}}, "failed": {"a barrier's change between two metals on one substrate": "an error of 0.44 eV, against a bar of 0.40 and 0.38 for predicting no change", "work of separation": "an error in a change of 1.04 J/m², against a bar of 0.45 and 0.54 for predicting no change"}}, "known_limit": "Against measurements of liquid metals on crystals with a gap, this method's works of separation did worse than predicting no change. They are those of ideal, clean faces, and can be many times the measured ones, above all on diamond, SiC and nitrides.", "warnings": ["Nothing tests how far the two crystals would react in time, or whether this interface could be grown. Other faces, endings or oxygen contents can give very different values."], "substrate": {"formula": "CaZn2As2", "space_group": "P-3m1", "lattice_lengths_A": [4.134, 4.134, 6.963], "face": "(10-11)", "cells_in_the_ending": 1, "outer_planes_before_relaxing": "Zn, CaAs at 0.8 Å, As at 1.2 Å, Zn at 1.9 Å", "on_the_relaxed_bare_face": "each element's outermost atom lies at a depth of 0.0 Å for Zn, 0.1 Å for As and 0.4 Å for Ca", "hse06_gap_eV": 1.21, "r2scan_rvv10_gap_without_spin_orbit_coupling_eV": 0.89, "spin_orbit_coupling_included": true, "bare_ionisation_energy_eV": 4.0, "bare_electron_affinity_eV": 2.79}, "film": {"formula": "ZrAl3", "space_group": "I4/mmm", "lattice_lengths_A": [3.994, 3.994, 17.179], "face": "(001)", "cells_in_the_ending": 1, "outer_planes_before_relaxing": "ZrAl, Al₂ at 2.2 Å", "on_the_relaxed_bare_face": "each element's outermost atom lies at a depth of 0.0 Å for Al and 0.2 Å for Zr", "note": "The lattice lengths are the unstrained crystal's, and the bare levels the strained film's.", "bare_work_function_eV": 4.25}, "fit": "4 cells of ZrAl₃(001) on 2 of CaZn₂As₂(10-11), with [010] along [1-210], in 64.7 Å² and 134 atoms; the film is strained by +3.5% and −2.0% in the plane and −0.2% along its normal", "values": {"electron_barrier_eV": 0.66, "hole_barrier_eV": 0.55, "work_of_separation_J_per_m2": 1.46, "shortest_distance_across_A": 2.44, "interface_dipole_eV": 0.8}, "standard_errors": {}, "definitions": {"electron_barrier_eV": "The substrate's conduction edge less the Fermi level.", "hole_barrier_eV": "The Fermi level less the substrate's valence edge.", "work_of_separation_J_per_m2": "The energy to part the interface into two relaxed slabs, with the film still strained.", "shortest_distance_across_A": "The shortest distance between an atom of the substrate and one of the film.", "interface_dipole_eV": "How far joining raises the film's levels against the substrate's, from where a common vacuum level puts them."}, "search": ["the learned potential PET-MAD, with D3's dispersion, relaxed 32 placings of 2 pairs of endings, and has a work of separation of 1.51 J/m² for this one", "CaZn₂As₂ ends, before relaxing and in one cell of its face, in Zn, CaAs at 0.8 Å, As at 1.2 Å, Zn at 1.9 Å", "ZrAl₃ ends, before relaxing and in one cell of its face, in ZrAl, Al₂ at 2.2 Å"], "other_endings": ["in the same DFT with ZrAl₃ ending in Al₂, ZrAl at 2.2 Å, which ranks 0.41 J/m² behind: electron barrier 0.86 eV, hole barrier 0.35 eV, dipole +0.61 eV and work of separation 1.06 J/m², with a bare work function of 4.26 eV for ZrAl₃ and Al–Zn nearest across (its joined cell's furthest atom, of Zn, moved 0.37 Å)"], "bonding": "shortest distance across 2.44 Å (Al–Zn, the film's atom first); contacts within 1.17 times their covalent radii and 0.7 Å of both atoms' shortest: Al–Zn 1.5 per nm² at 2.44 Å, Zr–Zn 3.1 per nm² at 2.70–2.85 Å, Zr–As 7.7 per nm² at 2.82–3.43 Å, Al–Ca 1.5 per nm² at 3.02 Å, Zr–Ca 1.5 per nm² at 3.54 Å", "structure": {"cell_A": [[4.134, 0.0, 0.0], [0.0, 15.658, 0.0], [0.0, 0.0, 50.4]], "symbols": "Zn As Ca As Zn Zn As Ca As Zn Zn As Ca As Zn Zn As Ca As Zn Zn As Ca As Zn Zn As Ca As Zn Zn As Ca As Zn Zn As Ca As Zn Zn As Ca As Zn Zn As Ca As Zn Zn As Ca As Zn Zn As Ca As Zn Zn As Ca As Zn Zn As Ca As Zn Al Al Al Zr Al Al Zr Al Al Al Al Zr Al Al Zr Al Al Al Al Zr Al Al Zr Al Al Al Al Zr Al Al Zr Al Al Al Al Zr Al Al Zr Al Al Al Al Zr Al Al Zr Al Al Al Al Zr Al Al Zr Al Al Al Al Zr Al Al Zr Al", "substrate_atoms": 70, "positions_from_the_learned_potential_A": [[4.13, 2.44, 6.65], [2.06, 3.7, 6.77], [4.12, 5.82, 7.1], [4.12, 0.1, 7.22], [2.06, 1.23, 8.12], [2.07, 4.06, 9.28], [4.13, 5.31, 10.0], [2.06, 7.47, 10.24], [2.06, 1.79, 10.53], [0.0, 3.03, 11.19], [4.13, 5.73, 12.48], [2.07, 6.96, 13.19], [2.07, 1.28, 13.43], [4.13, 3.43, 13.67], [2.07, 4.66, 14.37], [2.07, 7.37, 15.67], [2.07, 0.77, 16.38], [0.0, 2.92, 16.61], [2.07, 5.07, 16.85], [0.0, 6.3, 17.56], [2.07, 1.18, 18.85], [0.0, 2.41, 19.56], [2.07, 4.56, 19.8], [4.13, 6.7, 20.03], [0.0, 0.11, 20.74], [4.13, 2.81, 22.03], [2.07, 3.99, 22.79], [4.13, 6.16, 22.96], [4.13, 0.52, 23.22], [2.07, 1.73, 23.97], [2.07, 4.54, 25.22], [0.0, 5.84, 25.93], [0.0, 0.04, 26.05], [2.07, 2.12, 26.58], [0.02, 3.72, 26.97], [2.06, 10.27, 6.65], [4.13, 11.53, 6.77], [2.06, 13.65, 7.1], [2.06, 7.93, 7.22], [4.13, 9.06, 8.12], [0.0, 11.89, 9.28], [2.06, 13.14, 10.0], [4.13, 15.3, 10.24], [4.13, 9.62, 10.53], [2.07, 10.85, 11.19], [2.07, 13.56, 12.48], [0.0, 14.79, 13.19], [0.0, 9.11, 13.43], [2.07, 11.26, 13.67], [0.0, 12.49, 14.37], [4.13, 15.2, 15.67], [0.0, 8.6, 16.38], [2.07, 10.75, 16.61], [4.13, 12.9, 16.85], [2.07, 14.13, 17.56], [4.13, 9.0, 18.85], [2.07, 10.24, 19.56], [-0.0, 12.38, 19.8], [2.07, 14.53, 20.03], [2.07, 7.94, 20.74], [2.07, 10.64, 22.03], [0.0, 11.9, 22.8], [2.07, 14.02, 23.04], [2.07, 8.29, 23.16], [4.13, 9.51, 23.75], [0.01, 12.35, 25.27], [2.07, 13.61, 26.28], [2.07, 7.89, 26.1], [0.01, 9.99, 26.16], [2.08, 11.13, 26.94], [2.06, 13.62, 43.75], [4.12, 15.57, 43.73], [4.12, 1.87, 41.64], [2.05, 15.58, 41.54], [4.12, 15.57, 39.51], [2.05, 13.62, 39.52], [2.05, 15.58, 37.51], [4.12, 13.62, 37.39], [4.12, 15.58, 35.27], [2.06, 13.62, 35.24], [2.06, 15.58, 33.15], [4.13, 13.63, 33.01], [2.06, 1.86, 30.95], [4.12, 15.53, 30.93], [4.13, 1.85, 28.9], [2.06, 15.53, 28.91], [2.06, 9.7, 43.75], [4.12, 11.66, 43.73], [4.12, 13.62, 41.64], [2.05, 11.66, 41.54], [4.12, 11.66, 39.51], [2.05, 9.7, 39.52], [2.05, 11.66, 37.51], [4.12, 9.7, 37.39], [4.12, 11.66, 35.27], [2.06, 9.7, 35.24], [2.06, 11.67, 33.18], [4.13, 9.7, 33.04], [2.06, 13.66, 30.97], [4.12, 11.67, 31.03], [4.12, 13.57, 28.79], [2.06, 11.64, 29.31], [2.06, 5.79, 43.75], [4.12, 7.74, 43.73], [4.12, 9.7, 41.64], [2.05, 7.75, 41.54], [4.12, 7.75, 39.51], [2.05, 5.79, 39.52], [2.05, 7.75, 37.51], [4.12, 5.79, 37.39], [4.12, 7.75, 35.27], [2.06, 5.79, 35.24], [2.06, 7.73, 33.18], [4.13, 5.78, 33.01], [2.06, 9.68, 31.05], [4.12, 7.75, 31.0], [4.13, 9.73, 28.91], [2.06, 7.76, 29.13], [2.06, 1.87, 43.75], [4.12, 3.83, 43.73], [4.12, 5.79, 41.64], [2.05, 3.83, 41.54], [4.12, 3.83, 39.51], [2.05, 1.87, 39.52], [2.05, 3.83, 37.51], [4.12, 1.87, 37.39], [4.12, 3.83, 35.27], [2.06, 1.87, 35.24], [2.06, 3.82, 33.15], [4.13, 1.87, 32.96], [2.06, 5.79, 30.98], [4.12, 3.85, 30.95], [4.13, 5.83, 28.88], [2.06, 3.88, 28.98]], "relaxed_positions_A": [[4.13, 2.44, 6.65], [2.06, 3.7, 6.77], [4.12, 5.82, 7.1], [4.12, 0.1, 7.22], [2.06, 1.23, 8.12], [2.07, 4.06, 9.28], [4.13, 5.31, 10.0], [2.06, 7.47, 10.24], [2.06, 1.79, 10.53], [0.0, 3.03, 11.19], [4.13, 5.73, 12.48], [2.07, 6.96, 13.19], [2.07, 1.28, 13.43], [4.13, 3.43, 13.67], [2.07, 4.66, 14.37], [2.07, 7.37, 15.67], [2.07, 0.77, 16.38], [0.0, 2.92, 16.61], [2.07, 5.07, 16.85], [0.0, 6.3, 17.56], [2.07, 1.18, 18.85], [0.0, 2.41, 19.56], [2.07, 4.56, 19.8], [4.13, 6.7, 20.03], [0.0, 0.11, 20.74], [4.13, 2.81, 22.03], [2.07, 3.99, 22.78], [4.13, 6.17, 22.98], [4.13, 0.51, 23.21], [2.07, 1.73, 23.97], [2.07, 4.56, 25.22], [-0.0, 5.86, 25.93], [0.0, 0.03, 26.06], [2.07, 2.18, 26.55], [0.0, 3.74, 27.01], [2.06, 10.27, 6.65], [4.13, 11.53, 6.77], [2.06, 13.65, 7.1], [2.06, 7.93, 7.22], [4.13, 9.06, 8.12], [0.0, 11.89, 9.28], [2.06, 13.14, 10.0], [4.13, 15.3, 10.24], [4.13, 9.62, 10.53], [2.07, 10.85, 11.19], [2.07, 13.56, 12.48], [0.0, 14.79, 13.19], [0.0, 9.11, 13.43], [2.07, 11.26, 13.67], [0.0, 12.49, 14.37], [4.13, 15.2, 15.67], [0.0, 8.6, 16.38], [2.07, 10.75, 16.61], [4.13, 12.9, 16.85], [2.07, 14.13, 17.56], [4.13, 9.0, 18.85], [2.07, 10.24, 19.56], [0.0, 12.38, 19.8], [2.07, 14.53, 20.03], [2.07, 7.94, 20.74], [2.07, 10.64, 22.03], [0.0, 11.89, 22.75], [2.07, 14.0, 23.02], [2.07, 8.31, 23.16], [4.13, 9.52, 23.77], [0.0, 12.36, 25.25], [2.07, 13.58, 26.19], [2.07, 7.92, 26.13], [-0.0, 10.02, 26.18], [2.07, 11.15, 26.97], [2.06, 13.64, 43.83], [4.12, 15.6, 43.82], [4.12, 1.9, 41.73], [2.05, 15.6, 41.63], [4.12, 15.6, 39.6], [2.05, 13.64, 39.61], [2.06, 15.6, 37.6], [4.12, 13.64, 37.48], [4.12, 15.6, 35.35], [2.06, 13.64, 35.33], [2.06, 15.61, 33.22], [4.12, 13.65, 33.09], [2.06, 1.88, 31.01], [4.12, 15.57, 31.0], [4.13, 1.88, 28.96], [2.06, 15.57, 28.97], [2.06, 9.72, 43.83], [4.12, 11.68, 43.82], [4.12, 13.64, 41.73], [2.05, 11.68, 41.63], [4.12, 11.68, 39.6], [2.05, 9.72, 39.61], [2.06, 11.68, 37.6], [4.12, 9.73, 37.48], [4.12, 11.68, 35.35], [2.06, 9.73, 35.33], [2.06, 11.69, 33.25], [4.13, 9.72, 33.12], [2.06, 13.71, 31.05], [4.12, 11.69, 31.09], [4.12, 13.61, 28.93], [2.06, 11.66, 29.36], [2.06, 5.81, 43.83], [4.12, 7.77, 43.82], [4.12, 9.73, 41.73], [2.05, 7.77, 41.63], [4.12, 7.77, 39.6], [2.05, 5.81, 39.61], [2.06, 7.77, 37.6], [4.12, 5.81, 37.48], [4.12, 7.77, 35.35], [2.06, 5.81, 35.33], [2.06, 7.75, 33.25], [4.13, 5.8, 33.09], [2.06, 9.68, 31.12], [4.13, 7.77, 31.06], [4.13, 9.76, 28.98], [2.06, 7.79, 29.15], [2.06, 1.9, 43.83], [4.12, 3.85, 43.82], [4.12, 5.81, 41.73], [2.05, 3.85, 41.63], [4.12, 3.85, 39.6], [2.05, 1.9, 39.61], [2.06, 3.85, 37.6], [4.12, 1.9, 37.48], [4.12, 3.85, 35.35], [2.06, 1.9, 35.33], [2.06, 3.85, 33.21], [4.12, 1.9, 33.04], [2.06, 5.81, 31.04], [4.13, 3.87, 31.01], [4.13, 5.84, 28.93], [2.06, 3.92, 29.01]], "largest_force_eV_per_A": 0.03}, "run_times": ["structure search with the learned potential PET-MAD and D3 (134 atoms): 221 s on 16 vCPUs (AMD EPYC).", "r²SCAN+rVV10 potentials and edges of a bulk crystal in our DFT code (5 atoms): 8 s on 16 vCPUs (Intel Xeon).", "HSE06 band edges of a bulk crystal in our DFT code (5 atoms): 12 s on 16 vCPUs (Intel Xeon).", "r²SCAN+rVV10 relaxation of a slab in our DFT code, 5 runs (64 to 134 atoms): 84 to 445 s each on 16 vCPUs (AMD EPYC).", "r²SCAN+rVV10 single point of a slab in our DFT code, 5 runs (64 to 134 atoms): 14 to 400 s each on 16 vCPUs (AMD EPYC)."]}